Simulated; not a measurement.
{"series": "Wet etching by OH⁻, with no further water molecules: M(OH)₂(H₂O)–PH₂", "what_changes": "the element M", "about": "These values are gathered from the members' own records, and the series may have further members that aren't given here. A pair of members is compared in the methods that have both. The methods disagree on it if two put it in opposite orders, each by more than any stated margin, and it's otherwise too close to tell if one is within that margin. Signs are counted likewise. A percentage is null where the mean size is within the margin. Agreement between methods doesn't show that they're right.", "quantities": [{"quantity": "the free-energy barrier at 25 °C, in kJ/mol, as the largest rise from the separate reactants, their complex or an intermediate", "methods_and_checks": ["Each cluster is a free molecule, whose name gives the bond that breaks after a dash, or as atoms 1 and 2 of its SMILES, and one step's rate isn't a film's etch rate. The functionals' values are def2-TZVPD single points by PySCF 2.15.1, in SMD water unless another continuum is named, on B3LYP-D4's structures, which a learned potential proposed, and with B3LYP-D4's vibrations. Any CCSD(T) is Psi4 1.11's DLPNO, with MP2's correction to the basis limit and ωB97M-V's solvation. The separate reactants are the cluster alone, and the etchant with its waters, each at 1 mol/L but for water, which is pure. Every method's barrier is along the path whose top is the lowest found by ωB97M-V, though it may start from a minimum beside that path, and every method's highest free energy is on that same path, which needn't be the lowest by the other methods. These calculations missed their check against measurements. ωB97M-V's barriers are 13 kJ/mol (17%) off on average for molecules in water, and order 49 of 53 clearly different pairs rightly, but its differences are about as far off as the measured ones are large. Against films' etch rates it's 27 kJ/mol (30%) off for Si, Ge and their compounds, and 44 (54%) too low for metals' oxides. It orders only 24 of 35 clear pairs of films rightly, and wrongly makes nitride faster than silica in dilute HF, and Ge slower than Si in H₂O₂.", "A metal starts with at most four neighbours here, fewer than it has in many solids, and so may react far more easily than its film. Its levels include its uptake of water, which is taken to be fast, so they aren't like for like with a nonmetal's. It can take up only the case's own few waters, which it shares with any second metal, so it may still have too few.", "The continuum alone hydrates a small ion too weakly, so with few waters the separate reactants lie too high, by tens of kJ/mol where there are none, and the levels above them are too low. The barrier can still be much higher, with so little water to carry a proton or hydrate the group that leaves.", "Water's own path also runs in such a bath, so a barrier above water's doesn't mean that this etchant slows the step."], "members": [{"member": "Ga(OH)₂(H₂O)–PH₂", "note": "Hydrolysis.", "ωB97M-V": 94.5, "PBE0-D3(BJ)": 96.6, "r²SCAN-D4": 94.1, "LC-ωPBE-D3(BJ)": 100.9, "CCSD(T)": 99.8, "ωB97M-V in C-PCM": 98.3}, {"member": "In(OH)₂(H₂O)–PH₂", "note": "Hydrolysis.", "ωB97M-V": 104.9, "PBE0-D3(BJ)": 104.2, "r²SCAN-D4": 100.0, "LC-ωPBE-D3(BJ)": 105.7, "CCSD(T)": 106.0, "ωB97M-V in C-PCM": 110.6}], "agreement": {"margin": 4.0, "all methods": {"on_each_member's_sign": {"agree": 2, "disagree": 0}, "on_each_pair's_order": {"agree": 1, "disagree": 0}}, "PBE0-D3(BJ) against ωB97M-V": {"on_each_member's_sign": {"agree": 2, "disagree": 0}, "on_each_pair's_order": {"agree": 1, "disagree": 0}, "mean_difference": 0.7, "mean_absolute_difference_as_percent_of_the_mean_size": 1.4, "mean_absolute_difference_in_changes_between_members_as_percent_of_their_mean_size": 26.9}, "r²SCAN-D4 against ωB97M-V": {"on_each_member's_sign": {"agree": 2, "disagree": 0}, "on_each_pair's_order": {"agree": 1, "disagree": 0}, "mean_difference": -2.65, "mean_absolute_difference_as_percent_of_the_mean_size": 2.7, "mean_absolute_difference_in_changes_between_members_as_percent_of_their_mean_size": 43.3}, "LC-ωPBE-D3(BJ) against ωB97M-V": {"on_each_member's_sign": {"agree": 2, "disagree": 0}, "on_each_pair's_order": {"agree": 1, "disagree": 0}, "mean_difference": 3.6, "mean_absolute_difference_as_percent_of_the_mean_size": 3.6, "mean_absolute_difference_in_changes_between_members_as_percent_of_their_mean_size": 53.8}, "CCSD(T) against ωB97M-V": {"on_each_member's_sign": {"agree": 2, "disagree": 0}, "on_each_pair's_order": {"agree": 1, "disagree": 0}, "mean_difference": 3.2, "mean_absolute_difference_as_percent_of_the_mean_size": 3.2, "mean_absolute_difference_in_changes_between_members_as_percent_of_their_mean_size": 40.4}, "ωB97M-V in C-PCM against ωB97M-V": {"on_each_member's_sign": {"agree": 2, "disagree": 0}, "on_each_pair's_order": {"agree": 1, "disagree": 0}, "mean_difference": 4.75, "mean_absolute_difference_as_percent_of_the_mean_size": 4.8, "mean_absolute_difference_in_changes_between_members_as_percent_of_their_mean_size": 18.3}}}, {"quantity": "the path's highest free energy above the separate reactants at 25 °C, in kJ/mol", "methods_and_checks": ["Each cluster is a free molecule, whose name gives the bond that breaks after a dash, or as atoms 1 and 2 of its SMILES, and one step's rate isn't a film's etch rate. The functionals' values are def2-TZVPD single points by PySCF 2.15.1, in SMD water unless another continuum is named, on B3LYP-D4's structures, which a learned potential proposed, and with B3LYP-D4's vibrations. Any CCSD(T) is Psi4 1.11's DLPNO, with MP2's correction to the basis limit and ωB97M-V's solvation. The separate reactants are the cluster alone, and the etchant with its waters, each at 1 mol/L but for water, which is pure. Every method's barrier is along the path whose top is the lowest found by ωB97M-V, though it may start from a minimum beside that path, and every method's highest free energy is on that same path, which needn't be the lowest by the other methods. These calculations missed their check against measurements. ωB97M-V's barriers are 13 kJ/mol (17%) off on average for molecules in water, and order 49 of 53 clearly different pairs rightly, but its differences are about as far off as the measured ones are large. Against films' etch rates it's 27 kJ/mol (30%) off for Si, Ge and their compounds, and 44 (54%) too low for metals' oxides. It orders only 24 of 35 clear pairs of films rightly, and wrongly makes nitride faster than silica in dilute HF, and Ge slower than Si in H₂O₂.", "A metal starts with at most four neighbours here, fewer than it has in many solids, and so may react far more easily than its film. Its levels include its uptake of water, which is taken to be fast, so they aren't like for like with a nonmetal's. It can take up only the case's own few waters, which it shares with any second metal, so it may still have too few.", "The continuum alone hydrates a small ion too weakly, so with few waters the separate reactants lie too high, by tens of kJ/mol where there are none, and the levels above them are too low. The barrier can still be much higher, with so little water to carry a proton or hydrate the group that leaves.", "Water's own path also runs in such a bath, so a barrier above water's doesn't mean that this etchant slows the step."], "members": [{"member": "Ga(OH)₂(H₂O)–PH₂", "ωB97M-V": 0.6, "PBE0-D3(BJ)": -1.3, "r²SCAN-D4": -8.7, "LC-ωPBE-D3(BJ)": 7.4, "CCSD(T)": 3.9, "ωB97M-V in C-PCM": -34.3}, {"member": "In(OH)₂(H₂O)–PH₂", "ωB97M-V": 29.8, "PBE0-D3(BJ)": 25.4, "r²SCAN-D4": 16.5, "LC-ωPBE-D3(BJ)": 31.1, "CCSD(T)": 27.6, "ωB97M-V in C-PCM": -4.9}], "agreement": {"margin": 4.0, "all methods": {"on_each_member's_sign": {"agree": 0, "disagree": 2}, "on_each_pair's_order": {"agree": 1, "disagree": 0}}, "PBE0-D3(BJ) against ωB97M-V": {"on_each_member's_sign": {"agree": 1, "disagree": 0, "too_close_to_tell": 1}, "on_each_pair's_order": {"agree": 1, "disagree": 0}, "mean_difference": -3.15, "mean_absolute_difference_as_percent_of_the_mean_size": 20.7, "mean_absolute_difference_in_changes_between_members_as_percent_of_their_mean_size": 8.6}, "r²SCAN-D4 against ωB97M-V": {"on_each_member's_sign": {"agree": 1, "disagree": 0, "too_close_to_tell": 1}, "on_each_pair's_order": {"agree": 1, "disagree": 0}, "mean_difference": -11.3, "mean_absolute_difference_as_percent_of_the_mean_size": 74.3, "mean_absolute_difference_in_changes_between_members_as_percent_of_their_mean_size": 13.7}, "LC-ωPBE-D3(BJ) against ωB97M-V": {"on_each_member's_sign": {"agree": 1, "disagree": 0, "too_close_to_tell": 1}, "on_each_pair's_order": {"agree": 1, "disagree": 0}, "mean_difference": 4.05, "mean_absolute_difference_as_percent_of_the_mean_size": 26.6, "mean_absolute_difference_in_changes_between_members_as_percent_of_their_mean_size": 18.8}, "CCSD(T) against ωB97M-V": {"on_each_member's_sign": {"agree": 1, "disagree": 0, "too_close_to_tell": 1}, "on_each_pair's_order": {"agree": 1, "disagree": 0}, "mean_difference": 0.55, "mean_absolute_difference_as_percent_of_the_mean_size": 18.1, "mean_absolute_difference_in_changes_between_members_as_percent_of_their_mean_size": 18.8}, "ωB97M-V in C-PCM against ωB97M-V": {"on_each_member's_sign": {"agree": 0, "disagree": 1, "too_close_to_tell": 1}, "on_each_pair's_order": {"agree": 1, "disagree": 0}, "mean_difference": -34.8, "mean_absolute_difference_as_percent_of_the_mean_size": 228.9, "mean_absolute_difference_in_changes_between_members_as_percent_of_their_mean_size": 0.7}}}]}